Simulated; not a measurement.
{"property": "local vibrational modes of a defect", "host": "4H-SiC", "formula": "SiC", "defect": "As on a site of Si paired with Cl on a site of C", "symbol": "As_Si–Cl_C", "charge": "-1", "space_group_of_the_host": "P6_3mc", "series": ["Local modes of Cl on a site of C paired with another defect, in 4H-SiC", "Local modes of As_Si–Cl_C in 4H-SiC, by charge", "Local modes of As_Si–Cl_C(-1) across hosts"], "method": "Every value is calculated by DFT, and not measured, in the plane-wave PAW program VASP 6.6.1, and is in the meta-GGA r²SCAN unless it's under another method's name. The cell has 96 sites, on the lattice of r²SCAN in our DFT code, with one mean-value k-point, a cutoff of 500 eV and the PAW files As_GW, C_GW_new, Cl_GW and Si. Its charge has a uniform background, and its forces no correction for that. Each run began with a rough one in PBEsol, from neutral atoms, whose mismatch in charge can set off a BRMIX warning there. The form and spin that it starts from were the lowest at this charge in HSE06, in a search of many sites, shapes and spins in our DFT code, on an earlier build, in which this charge is stable for some Fermi levels. That leaves out states whose carrier spreads into the host's bands. Such a search misses a lower form in about 4% of cases. r²SCAN relaxed that start, and moved the light atom (Cl#1) by ±0.02 Å along three axes. The other force constants began as the perfect supercell's in r²SCAN, with guessed springs for new bonds. Those that a local mode needs were then calculated, by further moves along it, until at least 95% of it lay along calculated moves. That analysis is by our own code. To compare methods, the screened hybrid HSE06 and the GGAs PBEsol and RPBE were each set to relax the defect in that cell, and to move one light atom there along its stiffest axis. All keep that one lattice. Each method's own would change its values. There is no dispersion term, spin–orbit coupling, temperature or zero-point expansion of the lattice.", "lab_check": "For modes of heavier atoms, r²SCAN passed a check against 45 measured lines in semiconductors, with none in an oxide. It found no mode for one. Its harmonic values of the rest were 2.0% off on average and 9% at worst, and its changes between defects in one host were 8% off, with the right sign in 269 of the 270 that were over 3%. HSE06 was about 2% off, and PBEsol and RPBE 3 to 4% too low. Over both H and heavier atoms, 45 isotope shifts were 4.6% off. Most of the measured lines were read in abstracts, reviews and tables, and no mode in a gap of the host's bands was among them.", "known_error": "In 95 defects in oxides, nitrides and other crystals with wide gaps, a cell of about twice this size changed local modes by 0.5% on average and 2.6% at most, but for one that relaxed otherwise. A 2×2×2 k-mesh changed those of about 120 defects by 0.2% on average and 3% at most. Harder PAW files at 950 eV changed 115 defects' modes by 0.5% on average and 7% at most. Moving every atom changed three defects' by at most 0.2%. A mode near a band's edge can count as local in one cell and not in another, and one can be missed if it's weakly localised, above all in a gap, or if it lies mostly on a displaced neighbour. Under 1,000 cm⁻¹ HSE06's values, which come from its forces, are now and then rough. ", "definitions": "A local mode here lies outside the perfect crystal's phonon bands (over 1% above their top, or in a gap and 2.5% clear of them), and has at least 30% of its kinetic energy on the light atoms and their neighbours. The defect's other atoms may have modes of their own, which are given apart, and only where they were calculated and lie over 2% above the bands. The point group is that of the atoms within about 3 Å of the defect, to 0.05 Å. Modes that it makes degenerate are given as one, at their mean, since the cell's shape and its k-points can split them, and can lower the point group too. Wavenumbers are harmonic unless they're called anharmonic, and are for each element's commonest isotope. Whether a mode shows in infrared absorption or Raman scattering isn't calculated. A light atom's force constants and own wavenumbers are with every other atom held, along its three principal axes, and aren't lines of a spectrum. Its quartiles are those of the wavenumbers among which its kinetic energy along that axis is shared once all atoms move. Inside the host's bands these are rough, since they rest mostly on the perfect crystal's force constants, and are no sharp lines. A small v is a vacancy.", "notes": ["In the search this charge was stable over less than 0.15 eV of Fermi levels in HSE06 and not stable in r²SCAN, so it may not occur in equilibrium."], "structure_in_r²SCAN": {"shape": "One As lies 0.78 Å from a 4-fold site of Si, with 3 C at 1.92 Å and 3 Si at 2.52 to 2.53 Å. One Cl lies on a 4-fold site of C, with 3 Si at 2.13 to 2.57 Å and 1 As at 2.74 Å. Those two atoms are 2.74 Å apart. Of the host's other atoms, these have drawn together: Si–Si from 3.08 to 2.48 Å, Si–Si from 3.08 to 2.52 Å and Si–Si from 3.08 to 2.52 Å.", "point_group": "C1, but within 0.15 Å of Cs", "atoms_Å": {"Cl#1": "0.000 0.000 0.000", "Si#2": "1.762 -1.000 0.653", "Si#3": "-2.008 -1.142 0.758", "Si#4": "0.001 2.444 0.797", "As#5": "-0.003 0.022 -2.740"}, "largest_force_left_eV/Å": 0.006}, "electrons_in_r²SCAN": {"net_spin_μB": 1, "moments_in_the_atoms'_spheres_μB": {"Si#3": 0.12}, "least_gap_within_one_spin_at_the_k_point_eV": 0.7, "energies_of_other_net_spins_above_it_unrelaxed_eV": {"3 μB": 1.07}}, "top_of_the_host's_phonon_bands_in_r²SCAN": "956 cm⁻¹, from the force constants of a perfect cell of 160 sites. Those lack the long-range field of the longest longitudinal optical waves, which may lie higher, or in a gap. Without that field a gap among the optical bands can also close, and a mode in it then isn't listed.", "local_modes": "In r²SCAN none was found about Cl#1, whose motion is shared among the host's own modes, or only weakly localised.", "light_atoms_in_r²SCAN": [{"atom": "Cl#1", "neighbours_Å": {"Si#2": 2.129, "Si#3": 2.431, "Si#4": 2.571}, "principal_axes": [{"axis": "-0.76 0.48 -0.44", "force_constant_eV/Å²": 13.7, "own_wavenumber_cm⁻¹": 326, "quartiles_cm⁻¹": [240, 270, 370]}, {"axis": "-0.44 0.11 0.89", "force_constant_eV/Å²": 7.88, "own_wavenumber_cm⁻¹": 248, "quartiles_cm⁻¹": [180, 250, 270]}, {"axis": "0.47 0.87 0.12", "force_constant_eV/Å²": 7.04, "own_wavenumber_cm⁻¹": 234, "quartiles_cm⁻¹": [200, 230, 240]}]}], "own_wavenumber_of_Cl#1_along_its_stiffest_axis": {"by_method_cm⁻¹": {"r²SCAN": 326, "HSE06": 329, "PBEsol": 302, "RPBE": 310}, "methods'_range_as_%_of_their_mean": 8.4}, "bonds_by_method_Å": {"Cl#1–Si#2": {"r²SCAN": 2.129, "HSE06": 2.125, "PBEsol": 2.16, "RPBE": 2.156}}, "host_crystal": {"primitive_cell_Å": ["3.0779 0.0000 0.0000", "-1.5390 2.6655 0.0000", "0.0000 0.0000 10.0772"], "supercell_matrices": {"96 sites": [[4, 2, 0], [-2, 2, 0], [1, 2, 1]]}}, "run_times": ["r²SCAN relaxation, force constants and local modes, in VASP, in the small cell (96 atoms): 1,110 s on 16 vCPUs (AMD EPYC).", "HSE06 relaxation and displacements, in VASP, in the small cell (96 atoms): 1,400 s on 32 vCPUs (AMD EPYC).", "PBEsol relaxation and displacements, in VASP, in the small cell (96 atoms): 559 s on 16 vCPUs (AMD EPYC).", "RPBE relaxation and displacements, in VASP, in the small cell (96 atoms): 671 s on 16 vCPUs (Intel Xeon).", "r²SCAN single point at another spin, in VASP, in the small cell (96 atoms): 119 s on 16 vCPUs (AMD EPYC)."]}